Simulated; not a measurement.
{"material": "I4₁/amd Mo₂N(101) on Fm-3m CaF₂(111)", "family": "metals on semiconductors and insulators", "design": {"substrate": "CaF2", "film": "Mo2N", "fit": 1}, "method": "One abrupt interface between two stoichiometric slabs in vacuum, at 0 K, with the film strained to the substrate. Indices are on the axes of each space group's standard setting. Each crystal was relaxed beforehand in r²SCAN+rVV10 in VASP. The learned potential PET-MAD ranked its faces and endings, and with D3 chose the arrangement, and but for magnetic metals and some other magnets set the film's thinning and inner displacements and each slab's far face, which DFT holds as they are. r²SCAN+rVV10 in our DFT code (PAW, 480 eV, dipole correction) relaxed up to 6 Å on each side of the interface, and the same atoms of each slab alone, for up to three pairs of endings. The values are those of the pair with the highest work of separation less the cost of its two cuts, which is the potential's less what the bare slabs gain in DFT. Band edges are those of the unstrained bulk crystals in HSE06, plus any spin–orbit shift from r²SCAN in VASP, lined up by the atoms' potentials in each slab's middle, and followed to the interface along any field there.", "check_against_measurements": {"summary": "The barriers were compared with published measurements on 249 pairs, whatever face was measured and with a pair's two barriers related by its measured gap, and were 0.45 eV off for electrons and 0.53 for holes (root mean square), with the largest misses on wide gaps. Their differences between two substrates under one metal beat predicting none, though for electrons only narrowly without the gaps of over 5 eV, but those between two metals on one substrate didn't: they were 0.44 eV off against 0.38, though 70% of those measured at 0.2 eV or more had the right sign. The works were compared with those of 62 pairs, mostly from liquid drops on ceramics or glass and then raised by 28% (the median by which the solid metals' calculated surface energies exceed their liquids' measured surface tensions), and were 0.76 J/m² too high on average, most of all on nitrides, SiC and diamond, and their differences were worse than predicting none (1.04 against 0.54 J/m²). The dipole is unchecked. Where two metals' barriers were calculated to differ by 0.65 eV or more, the measured difference was typically a third of that, so a ranking of metals is the calculation's, and may not hold in real contacts. The 25 electron barriers that were calculated at 0.6 eV or less, with 1.5 eV or more for holes, were 0.5 eV too low on average. About a fifth of the library was added after this comparison: most of its magnets, ordered alloys and semimetals, every crystal of over 24 atoms, and those with Pr, Nd or a noble gas. Eleven electron barriers with those metals, seven of them Cr's, were then 0.77 eV off, or 0.43 without Cr on BN, which was 2.2 eV too low. Three more were stopped unfinished.", "properties": {"electron barrier": {"bar": "missed, with an error in a change of substrate of 0.63 eV, against a bar of 0.40 and 1.31 for predicting no change", "least_change_taken_as_resolved": "0.65 eV"}, "hole barrier": {"bar": "missed, with an error in a change of substrate of 0.80 eV, against a bar of 0.40 and 1.71 for predicting no change", "least_change_taken_as_resolved": "0.8 eV"}}, "failed": {"a barrier's change between two metals on one substrate": "an error of 0.44 eV, against a bar of 0.40 and 0.38 for predicting no change", "work of separation": "an error in a change of 1.04 J/m², against a bar of 0.45 and 0.54 for predicting no change"}}, "known_limit": "Against measurements of liquid metals on crystals with a gap, this method's works of separation did worse than predicting no change. They are those of ideal, clean faces, and can be many times the measured ones, above all on diamond, SiC and nitrides. Our DFT code often warns that a k-mesh, which is shifted off Γ, lacks the crystal's symmetry. For 107 bulk crystals with that warning, the HSE06 gaps were within 0.1 eV of VASP's. Its effect on the slabs is untested.", "warnings": ["Nothing tests how far the two crystals would react in time, or whether this interface could be grown. Other faces, endings or oxygen contents can give very different values."], "caution": "Some of these results are doubtful; see the notes after them.", "substrate": {"formula": "CaF2", "space_group": "Fm-3m", "lattice_lengths_A": [5.427, 5.427, 5.427], "face": "(111)", "cells_in_the_ending": 1, "outer_planes_before_relaxing": "F, Ca at 0.8 Å, F at 1.6 Å", "on_the_relaxed_bare_face": "each element's outermost atom lies at a depth of 0.0 Å for F and 0.8 Å for Ca", "hse06_gap_eV": 9.49, "r2scan_rvv10_gap_without_spin_orbit_coupling_eV": 7.94, "spin_orbit_coupling_included": false, "bare_ionisation_energy_eV": 9.65, "bare_electron_affinity_eV": 0.16}, "film": {"formula": "Mo2N", "space_group": "I4_1/amd", "lattice_lengths_A": [4.255, 4.255, 7.913], "face": "(101)", "cells_in_the_ending": 1, "outer_planes_before_relaxing": "MoN, Mo at 1.0 Å, Mo at 1.8 Å, MoN at 2.8 Å", "on_the_relaxed_bare_face": "each element's outermost atom lies at a depth of 0.0 Å for N and 0.2 Å for Mo", "note": "The lattice lengths are the unstrained crystal's, and the bare levels the strained film's.", "bare_work_function_eV": 3.87}, "fit": "4 cells of Mo₂N(101) on 6 of CaF₂(111), with [1-3-1] along [10-1], in 76.5 Å² and 204 atoms; the film is strained by +2.2% and −2.1% in the plane and −0.3% along its normal", "values": {"electron_barrier_eV": 2.39, "hole_barrier_eV": 7.1, "work_of_separation_J_per_m2": 0.78, "shortest_distance_across_A": 2.17, "interface_dipole_eV": 1.31}, "standard_errors": {}, "definitions": {"electron_barrier_eV": "The substrate's conduction edge less the Fermi level.", "hole_barrier_eV": "The Fermi level less the substrate's valence edge.", "work_of_separation_J_per_m2": "The energy to part the interface into two relaxed slabs, with the film still strained.", "shortest_distance_across_A": "The shortest distance between an atom of the substrate and one of the film.", "interface_dipole_eV": "How far joining raises the film's levels against the substrate's, from where a common vacuum level puts them."}, "search": ["the learned potential PET-MAD, with D3's dispersion, relaxed 48 placings of 3 pairs of endings, and has a work of separation of 0.99 J/m² for this one", "CaF₂ ends, before relaxing and in one cell of its face, in F, Ca at 0.8 Å, F at 1.6 Å", "Mo₂N ends, before relaxing and in one cell of its face, in MoN, Mo at 1.0 Å, Mo at 1.8 Å, MoN at 2.8 Å"], "other_endings": ["in the same DFT with Mo₂N ending in Mo, Mo at 0.8 Å, MoN at 1.8 Å, MoN at 2.8 Å, which ranks 0.20 J/m² behind: electron barrier 2.58 eV, hole barrier 6.92 eV, dipole +0.96 eV and work of separation 0.80 J/m², with a bare work function of 3.69 eV for Mo₂N and Mo–F nearest across (its joined cell's furthest atom, of F, moved 1.09 Å)", "in the same DFT with Mo₂N ending in MoN, MoN at 1.0 Å, Mo at 2.0 Å, Mo at 2.8 Å, which ranks 0.32 J/m² behind: electron barrier 2.90 eV, hole barrier 6.59 eV, dipole +0.91 eV and work of separation 0.64 J/m², with a bare work function of 3.97 eV for Mo₂N and Mo–F nearest across (its joined cell's furthest atom, of F, moved 1.93 Å; less sure, for a rearranged joined cell and the start of a reaction or of mixing)"], "bonding": "shortest distance across 2.17 Å (Mo–F, the film's atom first); contacts within 1.17 times their covalent radii and 0.7 Å of both atoms' shortest: Mo–F 10.5 per nm² at 2.17–2.46 Å, N–Ca 3.9 per nm² at 2.58–2.62 Å, Mo–Ca 2.6 per nm² at 3.10–3.39 Å", "structure": {"cell_A": [[-7.675, 0.0, 0.0], [1.919, -9.97, 0.0], [0.0, 0.0, 46.08]], "symbols": "F Ca F F Ca F F Ca F F Ca F F Ca F F Ca F F Ca F F Ca F F Ca F F Ca F F Ca F F Ca F F Ca F F Ca F F Ca F F Ca F F Ca F F Ca F F Ca F F Ca F F Ca F F Ca F F Ca F F Ca F F Ca F F Ca F F Ca F F Ca F F Ca F F Ca F F Ca F F Ca F F Ca F F Ca F F Ca F F Ca F N Mo Mo Mo Mo N N Mo Mo Mo Mo N N Mo Mo Mo Mo N N Mo Mo Mo Mo N N Mo Mo Mo Mo N N Mo Mo Mo Mo N N Mo Mo Mo Mo N N Mo Mo Mo Mo N N Mo Mo Mo Mo N N Mo Mo Mo Mo N N Mo Mo Mo Mo N N Mo Mo Mo Mo N N Mo Mo Mo Mo N N Mo Mo Mo Mo N N Mo Mo Mo Mo N N Mo Mo Mo Mo N", "substrate_atoms": 108, "positions_from_the_learned_potential_A": [[-3.83, -6.64, 6.51], [-1.92, -5.54, 7.32], [-3.83, -4.43, 8.11], [-1.92, -5.54, 9.65], [-3.84, -4.43, 10.44], [-3.84, -6.65, 11.23], [-3.84, -4.43, 12.8], [-3.84, -6.65, 13.58], [-1.92, -5.54, 14.36], [-3.84, -6.65, 15.93], [-1.92, -5.54, 16.71], [-3.84, -4.43, 17.5], [-1.95, -5.51, 19.11], [-3.85, -4.4, 19.83], [-3.86, -6.62, 20.71], [-3.77, -4.3, 22.21], [-3.88, -6.73, 23.01], [-1.9, -5.77, 23.83], [-5.75, -3.32, 6.51], [-3.84, -2.22, 7.32], [-5.75, -1.11, 8.11], [-3.84, -2.22, 9.65], [-5.76, -1.11, 10.44], [-5.76, -3.32, 11.23], [-5.76, -1.11, 12.8], [-5.76, -3.32, 13.58], [-3.84, -2.22, 14.36], [-5.76, -3.32, 15.93], [-3.84, -2.22, 16.71], [-5.76, -1.11, 17.5], [-3.82, -2.1, 19.16], [-5.84, -1.18, 19.78], [-5.79, -3.36, 20.57], [-4.99, -1.16, 21.87], [-5.72, -3.11, 22.82], [-5.39, -1.42, 24.51], [0.0, -6.64, 6.51], [-5.75, -5.54, 7.32], [0.0, -4.43, 8.11], [-5.76, -5.54, 9.65], [-0.0, -4.43, 10.44], [0.0, -6.65, 11.23], [0.0, -4.43, 12.8], [0.0, -6.65, 13.58], [-5.76, -5.54, 14.36], [0.0, -6.65, 15.93], [-5.76, -5.54, 16.71], [0.0, -4.43, 17.5], [-5.75, -5.58, 19.1], [0.0, -4.46, 19.79], [-0.05, -6.66, 20.63], [0.06, -4.55, 22.17], [0.04, -6.61, 22.94], [-5.59, -5.3, 23.63], [-1.91, -3.32, 6.51], [0.0, -2.22, 7.32], [-1.91, -1.11, 8.11], [0.0, -2.22, 9.65], [-1.92, -1.11, 10.44], [-1.92, -3.32, 11.23], [-1.92, -1.11, 12.8], [-1.92, -3.32, 13.58], [0.0, -2.22, 14.36], [-1.92, -3.32, 15.93], [0.0, -2.22, 16.71], [-1.92, -1.11, 17.5], [-0.02, -2.24, 19.06], [-1.85, -1.11, 19.79], [-1.88, -3.25, 20.7], [-2.55, -1.58, 23.8], [-1.8, -3.57, 22.95], [-0.04, -2.1, 22.78], [-1.91, -9.97, 6.51], [0.0, -8.86, 7.32], [-1.91, -7.75, 8.11], [0.0, -8.86, 9.65], [-1.92, -7.75, 10.44], [-3.84, -0.0, 11.23], [-1.92, -7.75, 12.8], [-3.84, 0.0, 13.58], [0.0, -8.86, 14.36], [-3.84, 0.0, 15.93], [0.0, -8.86, 16.71], [-1.92, -7.75, 17.5], [-0.07, -8.89, 19.12], [-1.92, -7.66, 19.83], [-2.45, -0.02, 21.7], [-2.03, -7.85, 22.24], [-2.1, -9.82, 23.4], [-0.11, -8.61, 24.3], [-5.75, -9.97, 6.51], [-3.84, -8.86, 7.32], [-5.75, -7.75, 8.11], [-3.84, -8.86, 9.65], [-5.76, -7.75, 10.44], [0.0, -0.0, 11.23], [-5.76, -7.75, 12.8], [0.0, 0.0, 13.58], [-3.84, -8.86, 14.36], [0.0, 0.0, 15.93], [-3.84, -8.86, 16.71], [-5.76, -7.75, 17.5], [-3.72, -8.92, 19.22], [-5.76, -7.78, 19.84], [-7.63, -0.05, 20.7], [-5.89, -7.72, 22.2], [-0.59, -0.0, 22.98], [-4.38, -9.1, 23.61], [-0.87, -7.53, 39.57], [0.64, -6.07, 39.37], [-0.84, -3.99, 38.57], [-1.57, -6.56, 37.75], [-3.22, -4.21, 36.93], [-1.42, -3.14, 36.79], [-2.19, -5.71, 35.88], [-0.37, -4.65, 35.75], [-1.1, -7.24, 34.97], [-2.63, -5.07, 33.95], [-0.02, -5.15, 33.09], [-1.54, -6.61, 33.05], [-3.28, -4.17, 32.13], [-1.45, -3.13, 32.09], [-2.2, -5.7, 31.23], [0.6, -5.99, 30.22], [-1.11, -3.6, 29.44], [-2.65, -5.04, 29.32], [-0.07, -5.11, 28.43], [-1.63, -6.53, 28.26], [-3.24, -4.22, 27.41], [-0.57, -4.33, 26.62], [-1.23, -7.08, 25.85], [0.39, -5.78, 25.61], [-1.83, -2.55, 39.57], [-0.32, -1.09, 39.37], [0.12, -8.97, 38.57], [-2.53, -1.58, 37.75], [-2.26, -9.2, 36.93], [-0.46, -8.12, 36.79], [-3.15, -0.73, 35.88], [0.59, -9.63, 35.75], [-2.06, -2.26, 34.97], [-3.59, -0.09, 33.95], [-0.98, -0.17, 33.09], [-2.5, -1.62, 33.05], [-2.32, -9.15, 32.13], [-0.49, -8.12, 32.09], [-3.16, -0.72, 31.23], [-0.37, -1.01, 30.21], [-0.14, -8.61, 29.43], [-3.61, -0.06, 29.3], [-1.02, -0.13, 28.37], [-2.58, -1.55, 28.2], [-2.33, -9.2, 27.44], [0.39, -9.28, 26.57], [-2.08, -2.22, 25.82], [-0.51, -0.8, 25.6], [-6.15, -0.06, 39.57], [-2.72, -8.56, 39.37], [-4.19, -6.48, 38.57], [-4.93, -9.06, 37.75], [1.1, -6.71, 36.93], [-4.77, -5.63, 36.79], [-5.55, -8.2, 35.88], [-3.73, -7.14, 35.75], [-4.46, -9.73, 34.97], [-5.99, -7.57, 33.95], [-3.37, -7.65, 33.09], [-4.9, -9.1, 33.05], [1.04, -6.66, 32.13], [-4.81, -5.63, 32.09], [-5.56, -8.2, 31.23], [-2.76, -8.52, 30.22], [-4.46, -6.1, 29.45], [-6.0, -7.53, 29.31], [-3.41, -7.63, 28.45], [-4.98, -9.03, 28.24], [1.02, -6.67, 27.47], [-3.94, -6.93, 26.61], [-4.45, -9.68, 25.78], [-2.87, -8.31, 25.54], [-5.19, -5.04, 39.57], [-3.67, -3.58, 39.37], [-5.15, -1.5, 38.57], [-5.89, -4.07, 37.75], [0.14, -1.72, 36.93], [-5.73, -0.64, 36.79], [-6.5, -3.22, 35.88], [-4.69, -2.16, 35.75], [-5.42, -4.75, 34.97], [-6.94, -2.58, 33.95], [-4.33, -2.66, 33.09], [-5.86, -4.11, 33.05], [0.08, -1.68, 32.13], [-5.77, -0.64, 32.09], [-6.52, -3.21, 31.23], [-3.74, -3.51, 30.22], [-5.41, -1.14, 29.41], [-6.97, -2.55, 29.31], [-4.35, -2.67, 28.38], [-5.93, -4.05, 28.28], [0.1, -1.68, 27.43], [-4.91, -1.9, 26.56], [-5.33, -4.94, 25.77], [-3.86, -3.43, 25.58]], "relaxed_positions_A": [[-3.83, -6.64, 6.51], [-1.92, -5.54, 7.32], [-3.83, -4.43, 8.11], [-1.92, -5.54, 9.65], [-3.84, -4.43, 10.44], [-3.84, -6.65, 11.23], [-3.84, -4.43, 12.8], [-3.84, -6.65, 13.58], [-1.92, -5.54, 14.36], [-3.84, -6.65, 15.93], [-1.92, -5.54, 16.71], [-3.84, -4.43, 17.5], [-1.94, -5.54, 19.06], [-3.85, -4.41, 19.87], [-3.88, -6.6, 20.67], [-3.77, -4.19, 22.14], [-3.9, -6.84, 23.09], [-1.9, -5.84, 23.67], [-5.75, -3.32, 6.51], [-3.84, -2.22, 7.32], [-5.75, -1.11, 8.11], [-3.84, -2.22, 9.65], [-5.76, -1.11, 10.44], [-5.76, -3.32, 11.23], [-5.76, -1.11, 12.8], [-5.76, -3.32, 13.58], [-3.84, -2.22, 14.36], [-5.76, -3.32, 15.93], [-3.84, -2.22, 16.71], [-5.76, -1.11, 17.5], [-3.83, -2.09, 19.1], [-5.85, -1.17, 19.81], [-5.79, -3.36, 20.52], [-4.92, -1.18, 21.8], [-5.72, -3.08, 22.82], [-5.42, -1.38, 24.41], [0.0, -6.64, 6.51], [-5.75, -5.54, 7.32], [0.0, -4.43, 8.11], [-5.76, -5.54, 9.65], [-0.0, -4.43, 10.44], [0.0, -6.65, 11.23], [0.0, -4.43, 12.8], [0.0, -6.65, 13.58], [-5.76, -5.54, 14.36], [0.0, -6.65, 15.93], [-5.76, -5.54, 16.71], [0.0, -4.43, 17.5], [-5.76, -5.57, 19.04], [-0.0, -4.45, 19.82], [-0.03, -6.66, 20.6], [0.05, -4.54, 22.12], [0.14, -6.55, 22.99], [-5.57, -5.29, 23.46], [-1.91, -3.32, 6.51], [0.0, -2.22, 7.32], [-1.91, -1.11, 8.11], [0.0, -2.22, 9.65], [-1.92, -1.11, 10.44], [-1.92, -3.32, 11.23], [-1.92, -1.11, 12.8], [-1.92, -3.32, 13.58], [0.0, -2.22, 14.36], [-1.92, -3.32, 15.93], [0.0, -2.22, 16.71], [-1.92, -1.11, 17.5], [-0.01, -2.24, 19.0], [-1.85, -1.13, 19.81], [-1.88, -3.29, 20.59], [-2.52, -1.56, 23.59], [-1.79, -3.61, 22.93], [-0.05, -2.07, 22.44], [-1.91, -9.97, 6.51], [0.0, -8.86, 7.32], [-1.91, -7.75, 8.11], [0.0, -8.86, 9.65], [-1.92, -7.75, 10.44], [-3.84, -0.0, 11.23], [-1.92, -7.75, 12.8], [-3.84, 0.0, 13.58], [0.0, -8.86, 14.36], [-3.84, 0.0, 15.93], [0.0, -8.86, 16.71], [-1.92, -7.75, 17.5], [-0.07, -8.89, 19.04], [-1.91, -7.69, 19.89], [-2.46, 0.08, 21.58], [-2.11, -7.9, 22.15], [-2.09, -9.8, 23.38], [-0.15, -8.59, 24.19], [-5.75, -9.97, 6.51], [-3.84, -8.86, 7.32], [-5.75, -7.75, 8.11], [-3.84, -8.86, 9.65], [-5.76, -7.75, 10.44], [0.0, -0.0, 11.23], [-5.76, -7.75, 12.8], [0.0, 0.0, 13.58], [-3.84, -8.86, 14.36], [0.0, 0.0, 15.93], [-3.84, -8.86, 16.71], [-5.76, -7.75, 17.5], [-3.7, -8.92, 19.15], [-5.77, -7.77, 19.87], [-7.64, -0.01, 20.59], [-5.9, -7.74, 22.15], [-0.63, -0.03, 22.92], [-4.39, -9.16, 23.44], [-0.77, -7.69, 39.41], [0.74, -6.23, 39.22], [-0.74, -4.15, 38.42], [-1.47, -6.72, 37.59], [-3.12, -4.37, 36.78], [-1.32, -3.3, 36.63], [-2.09, -5.87, 35.73], [-0.28, -4.81, 35.6], [-1.0, -7.4, 34.82], [-2.53, -5.23, 33.8], [0.08, -5.31, 32.94], [-1.45, -6.76, 32.9], [-3.18, -4.33, 31.97], [-1.35, -3.29, 31.93], [-2.1, -5.86, 31.07], [0.58, -5.95, 30.17], [-1.03, -3.71, 29.26], [-2.73, -4.95, 29.2], [0.0, -5.24, 28.25], [-1.67, -6.5, 28.17], [-3.15, -4.3, 27.12], [-0.59, -4.32, 26.49], [-1.27, -7.06, 25.71], [0.37, -5.83, 25.45], [-1.73, -2.71, 39.41], [-0.22, -1.24, 39.22], [0.22, -9.13, 38.42], [-2.43, -1.74, 37.59], [-2.16, -9.36, 36.78], [-0.36, -8.28, 36.63], [-3.05, -0.88, 35.73], [0.68, -9.79, 35.6], [-1.96, -2.42, 34.82], [-3.49, -0.25, 33.8], [-0.88, -0.33, 32.94], [-2.4, -1.78, 32.9], [-2.22, -9.31, 31.97], [-0.39, -8.28, 31.93], [-3.06, -0.88, 31.07], [-0.44, -0.89, 30.2], [-0.09, -8.67, 29.28], [-3.65, -0.02, 29.19], [-0.98, -0.24, 28.24], [-2.62, -1.55, 28.1], [-2.33, -9.22, 27.27], [0.37, -9.31, 26.48], [-2.09, -2.23, 25.66], [-0.52, -0.78, 25.42], [-6.05, -0.21, 39.41], [-2.62, -8.72, 39.22], [-4.09, -6.64, 38.42], [-4.83, -9.21, 37.59], [1.2, -6.87, 36.78], [-4.68, -5.79, 36.63], [-5.45, -8.36, 35.73], [-3.63, -7.3, 35.6], [-4.36, -9.89, 34.82], [-5.89, -7.72, 33.8], [-3.28, -7.8, 32.94], [-4.8, -9.26, 32.9], [1.14, -6.82, 31.97], [-4.71, -5.78, 31.93], [-5.46, -8.36, 31.07], [-2.79, -8.45, 30.16], [-4.42, -6.17, 29.31], [-6.05, -7.48, 29.2], [-3.39, -7.71, 28.3], [-5.01, -9.02, 28.13], [1.02, -6.75, 27.25], [-3.98, -6.9, 26.48], [-4.49, -9.66, 25.64], [-2.89, -8.3, 25.38], [-5.09, -5.2, 39.41], [-3.58, -3.74, 39.22], [-5.05, -1.65, 38.42], [-5.79, -4.23, 37.59], [0.24, -1.88, 36.78], [-5.64, -0.8, 36.63], [-6.41, -3.38, 35.73], [-4.59, -2.31, 35.6], [-5.32, -4.91, 34.82], [-6.85, -2.74, 33.8], [-4.24, -2.82, 32.94], [-5.76, -4.27, 32.9], [0.18, -1.83, 31.97], [-5.67, -0.8, 31.93], [-6.42, -3.37, 31.07], [-3.79, -3.42, 30.19], [-5.35, -1.27, 29.22], [-7.09, -2.42, 29.23], [-4.27, -2.83, 28.18], [-6.0, -3.97, 28.26], [0.1, -1.73, 27.19], [-4.93, -1.9, 26.46], [-5.35, -5.01, 25.62], [-3.89, -3.4, 25.45]], "largest_force_eV_per_A": 0.067}, "notes_on_the_results": {"warnings": ["The joined cell has rearranged, moving an atom of F in CaF₂ by 1.9 Å, and another search could end elsewhere."]}, "run_times": ["structure search with the learned potential PET-MAD and D3 (204 atoms): 660 s on 16 vCPUs (AMD EPYC).", "r²SCAN+rVV10 potentials and edges of a bulk crystal in our DFT code (3 atoms): 9 s on 16 vCPUs (Intel Xeon).", "HSE06 band edges of a bulk crystal in our DFT code (3 atoms): 5 s on 16 vCPUs (Intel Xeon).", "r²SCAN+rVV10 relaxation of a slab in our DFT code, 7 runs (96 to 204 atoms): 80 to 1,558 s each on 16 vCPUs (AMD EPYC, Intel Xeon).", "r²SCAN+rVV10 single point of a slab in our DFT code, 3 runs (204 atoms): 317 to 496 s each on 60 vCPUs (Intel Xeon).", "r²SCAN+rVV10 single point of a slab in our DFT code, 4 runs (96 to 108 atoms): 60 to 143 s each on 16 vCPUs (AMD EPYC)."]}